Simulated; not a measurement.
{"formula": "YNi5Sb3", "space_group": "Cmcm", "property": "Bader charges", "method": {"name": "r²SCAN, with Bader's analysis of the density", "program": "our DFT code", "known_error": "In our tests on over 100 crystals, our DFT code's and VASP's mean charges of an element differed by 0.01 e in the median, and by about 0.3 e at most, in perchlorates, where our DFT code's match a calculation with all the electrons."}, "notes": ["Sites are numbered by element in the order of the structure's list, and are given only where an element's atoms differ by 0.05 e or more.", "A Bader charge is not an oxidation state: in a salt it's usually smaller, and in an alloy it also counts how the atoms share the space.", "Our own script averages the atoms' charges, and gives any maximum of the density on a bond between two like atoms of a non-metal or metalloid to those atoms.", "Electrons between the atoms, as in an electride, count as an atom's unless the density has a maximum there.", "The values leave out spin–orbit coupling."], "caution": "The crystal's structure or ground state is in some doubt; see the notes after the results.", "structure": {"cell": {"a": 4.231, "b": 13.941, "c": 10.183}, "sites": [["Y", "4c", 0, 0.2621, 0.25], ["Ni", "4a", 0, 0, 0], ["Ni", "8f", 0, 0.1796, 0.5381], ["Ni", "8f", 0, 0.4606, 0.1217], ["Sb", "4c", 0, 0.9269, 0.25], ["Sb", "8f", 0, 0.3605, 0.5819]], "relaxed_in": "r²SCAN", "starting_structure": "a guess, made by putting other elements into a known structure and scaling its cell"}, "values": {"mean_charges_e": {"Y": 1.69, "Ni": -0.22, "Sb": -0.19}, "charges_of_unlike_sites_e": {"Ni1": 0.03, "Ni2": -0.36, "Ni3": -0.22}, "mean_basin_volumes_Å3": {"Y": 15.5, "Ni": 13.1, "Sb": 23.0}}, "ground_state": {"method": "r²SCAN", "program": "our DFT code", "energy_above_hull_meV_per_atom": 79, "magnetic_order": "none"}, "notes_on_the_results": {"notes": ["The remaining notes are on the crystal's structure and ground state.", "The crystal's relaxation moved far from the starting structure."]}, "run_times": {"this_property": ["Our DFT code, r²SCAN single point with Bader charges (18 atoms, 288 k-points): 22 s on 16 vCPUs (Intel Xeon)."]}}